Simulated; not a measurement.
{"formula": "Cm2SeCl4", "space_group": "C2/c", "property": "altermagnetism and spin splitting", "method": {"name": "r²SCAN+rVV10", "program": "dft", "known_error": "Its classing of a given order agreed with a second analysis for all 137 antiferromagnets in our tests, so it is as sure as the calculated order and structure."}, "notes": ["These values belong to the calculated collinear order, which may well not be the real one, and another order would have others.", "In the calculated order, spins are opposed in all of the Cm–Cm pairs at 4.44 Å and in none at 4.48 Å. The real crystal's pattern can be another.", "The values leave out spin–orbit coupling.", "The remaining notes are on the crystal's structure and ground state.", "Nearly all the compounds of Cm from which the hull is built are copies of like elements' compounds, so a missing competing phase is likelier than usual.", "The gap of a halide in r²SCAN+rVV10 is typically 25 to 35% too narrow, by our tests.", "With spin–orbit coupling a gap in r²SCAN+rVV10 is usually too narrow, so it needn't be nearer the real one than the gap without.", "r²SCAN+rVV10 can choose the wrong magnetic order, or give one to a crystal that really has none."], "structure": {"cell": {"a": 15.493, "b": 6.435, "c": 7.124, "beta": 97.36}, "sites": [["Cm", "8f", 0.1116, 0.2116, 0.0822], ["Se", "4e", 0, 0.9241, 0.25], ["Cl", "8f", 0.0892, 0.3993, 0.4208], ["Cl", "8f", 0.2218, 0.0739, 0.8245]], "relaxed_in": "r²SCAN+rVV10", "starting_structure": "a guess, made by putting other elements into another crystal's structure, with its cell estimated from like compounds, by learned potentials and a fit to DFT's volumes"}, "values": {"is_altermagnet": false, "largest_spin_moment_within_a_sphere_μB": 6.71, "best_other_order_less_best_altermagnet_meV_per_magnetic_atom": -1.4}, "ground_state": {"method": "r²SCAN+rVV10", "program": "dft", "energy_above_hull_meV_per_atom": 19, "magnetic_order": "antiferromagnetic"}, "notes_on_the_results": {"notes": ["It isn't an altermagnet, since an inversion takes one spin's atoms to the other's, which makes the two spins' bands the same at every k-point. Of the orders that were searched, the best altermagnet lies 1.4 meV per Cm higher. That compares the best order of each sort on the structure and k-points of the search's rougher runs, and so leaves out what each gains by relaxing."]}}